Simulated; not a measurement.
{"series": "Pairs of an interstitial H with a defect on a site of Al in wurtzite AlN, at the charge -2", "what_changes": "the partner", "about": "These values are gathered from the members' own records, and the series may have further members that aren't given here. A pair of members is compared in the methods that have both. The methods disagree on it if two put it in opposite orders, each by more than any stated margin, and it's otherwise too close to tell if one is within that margin. Signs are counted likewise. A percentage is null where the mean size is within the margin. Agreement between methods doesn't show that they're right.", "quantities": [{"quantity": "the relaxation volume with the Fermi level tied to the valence band's edge, in Å³", "methods_and_checks": ["Plane-wave PAW DFT, from supercells' stresses, with each method on its own lattice. Against measurements, and as a share of their mean size, HSE06 missed the volumes of 12 dopants in Si, Ge, GaAs and diamond by 20% on average, the pressure shifts of 16 levels in Si, Ge, GaAs and InP by 19%, and the traceless dipoles of 6 defects in Si and diamond by 26%, with every clear sign right. Most of those levels' shifts are largely the band's own. No other host was checked, and so no oxide or nitride."], "members": [{"member": "Be on a site of Al", "note": "In the search this pair lay above its separated parts at every Fermi level, so it isn't bound, and would last only while they can't move.", "HSE06": 0.7, "DD-r²SCAN": 0.9, "r²SCAN": 0.6}, {"member": "Ca on a site of Al", "note": "In the search this pair lay above its separated parts at every Fermi level, so it isn't bound, and would last only while they can't move.", "HSE06": 16.6, "DD-r²SCAN": 16.5, "r²SCAN": 16.4}, {"member": "Ge on a site of Al", "note": "In the search this pair lay above its separated parts at every Fermi level, so it isn't bound, and would last only while they can't move.", "HSE06": 13.7, "DD-r²SCAN": 13.6, "r²SCAN": 13.9}, {"member": "Mg on a site of Al", "note": "In the search this pair lay above its separated parts at every Fermi level, so it isn't bound, and would last only while they can't move.", "HSE06": 9.4, "DD-r²SCAN": 9.3, "r²SCAN": 9.2, "HSEsol": 9.0}, {"member": "Zn on a site of Al", "note": "In the search this pair lay above its separated parts at every Fermi level, so it isn't bound, and would last only while they can't move.", "HSE06": 8.6, "DD-r²SCAN": 8.5, "r²SCAN": 8.2, "HSEsol": 8.0}, {"member": "a vacancy of Al", "HSE06": 4.6, "DD-r²SCAN": 4.5, "r²SCAN": 4.2}], "agreement": {"margin": 0.7, "all methods": {"on_each_member's_sign": {"agree": 5, "disagree": 0, "too_close_to_tell": 1}, "on_each_pair's_order": {"agree": 15, "disagree": 0}}, "DD-r²SCAN against HSE06": {"on_each_member's_sign": {"agree": 5, "disagree": 0, "too_close_to_tell": 1}, "on_each_pair's_order": {"agree": 15, "disagree": 0}, "mean_difference": -0.05, "mean_absolute_difference_as_percent_of_the_mean_size": 1.3, "mean_absolute_difference_in_changes_between_members_as_percent_of_their_mean_size": 1.4}, "r²SCAN against HSE06": {"on_each_member's_sign": {"agree": 5, "disagree": 0, "too_close_to_tell": 1}, "on_each_pair's_order": {"agree": 15, "disagree": 0}, "mean_difference": -0.183, "mean_absolute_difference_as_percent_of_the_mean_size": 2.8, "mean_absolute_difference_in_changes_between_members_as_percent_of_their_mean_size": 3.6}, "HSEsol against HSE06": {"on_each_member's_sign": {"agree": 2, "disagree": 0}, "on_each_pair's_order": {"agree": 1, "disagree": 0}, "mean_difference": -0.5, "mean_absolute_difference_as_percent_of_the_mean_size": 5.6, "mean_absolute_difference_in_changes_between_members_as_percent_of_their_mean_size": 25.0}}}]}